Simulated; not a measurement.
{"formula": "Zr5Mn4Rh", "space_group": "P4/mmm", "property": "altermagnetism and spin splitting", "method": {"name": "r²SCAN", "program": "dft", "known_error": "Its classing of a given order agreed with a second analysis for all 137 antiferromagnets in our tests, so it is as sure as the calculated order and structure."}, "notes": ["The remaining notes are on the crystal's structure and ground state.", "r²SCAN can give a metal moments that are too large, or that the real one lacks, and can choose the wrong order.", "r²SCAN's large moments on Mn made several metals' volumes over 5% too large in our tests."], "caution": "The crystal's structure or ground state is in some doubt; see the notes after the results.", "values": {"is_altermagnet": false, "largest_spin_moment_within_a_sphere_μB": 3.7}, "structure": {"cell": {"a": 3.235, "c": 17.837}, "sites": [["Zr", "1a", 0, 0, 0], ["Zr", "2g", 0, 0, 0.2057], ["Zr", "2g", 0, 0, 0.4064], ["Mn", "2h", 0.5, 0.5, 0.1015], ["Mn", "2h", 0.5, 0.5, 0.3093], ["Rh", "1d", 0.5, 0.5, 0.5]], "relaxed_in": "r²SCAN", "starting_structure": "a guess, made by putting other elements into a known structure and scaling its cell"}, "ground_state": {"method": "r²SCAN", "program": "dft", "energy_above_hull_meV_per_atom": 106, "magnetic_order": "antiferromagnetic", "kind_of_order_is_decided_in_this_method": false}, "notes_on_the_results": {"notes": ["In the calculated order, spins are parallel out to 6.47 Å, and opposed in all of the Mn2–Mn2 pairs at 6.80 Å and in none of the Mn1–Mn1 pairs at 7.23 Å. An element's sites are numbered as they come in the structure. The real crystal's pattern can be another.", "It isn't an altermagnet, since a translation takes one spin's atoms to the other's, which makes the two spins' bands the same at every k-point. None of the orders that were searched is one.", "The remaining notes are on the crystal's structure and ground state.", "The magnetic order is undecided, since the lowest states are too close to rank with confidence."]}}